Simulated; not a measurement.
{"formula": "Fr2RbPdF6", "space_group": "I4/mmm", "property": "relaxed structure and formation energy", "method": {"name": "r²SCAN", "program": "dft", "known_error": "On oxides and halides in our tests, it missed measured formation enthalpies by 0.07 eV per atom and volumes by 1% on average."}, "notes": ["A learned potential took the relaxation's first steps, and DFT finished it. No distortion of lower symmetry was looked for, except any that an order of spins or orbitals brings, so the crystal may be unstable against one.", "The values with spin–orbit coupling rest on a further run, with no atom moved and the spins started along c. All the others leave it out.", "The hull is built from a list of measured and predicted phases of these elements, in the same method. Most of those were relaxed by a learned potential and then loosely by DFT, which in a few left the potential's cell as it was.", "A label such as F1 counts that element's sites, in the structure's order.", "Nearly all the compounds of Fr from which the hull is built are copies of like elements' compounds, so a missing competing phase is likelier than usual.", "Francium has no stable isotope, so this crystal is radioactive.", "Its gap is called direct or indirect in the zone of the magnetic cell, which is twice as large as the crystal's primitive cell and folds its bands.", "r²SCAN can choose the wrong magnetic order, or give one to a crystal that really has none."], "caution": "Some of these results are doubtful; see the notes after them.", "values": {"formation_energy_eV_per_atom": -2.447, "energy_above_hull_meV_per_atom": 0, "band_gap_eV": 1.16, "gap_is_direct": true, "least_direct_gap_eV": 1.16, "density_g_per_cm3": 6.0, "volume_Å3_per_atom": 20.82, "magnetic_order": "antiferromagnetic", "kind_of_order_is_decided_in_this_method": true, "net_moment_μB_per_formula_unit": 0.0, "formation_energy_with_spin_orbit_eV_per_atom": -2.448, "band_gap_with_spin_orbit_eV": 1.16, "dimensions_of_bonding": 3, "is_polar": false, "nearest_neighbours_Å": {"Pd–F": 1.97, "Rb–F": 2.67, "Fr–F": 3.28}, "neighbours": {"Fr": "12 F (4 at 3.28 and 8 at 3.37 Å) [FrF₁₂ cuboctahedron]", "Rb": "6 F at 2.67 Å [RbF₆ octahedron]", "Pd": "6 F (4 at 1.97 and 2 at 2.19 Å)", "F1": "1 Pd at 2.19 Å, 1 Rb at 2.67 Å and 4 Fr at 3.28 Å", "F2": "1 Pd at 1.97 Å, 1 Rb at 2.67 Å and 4 Fr at 3.37 Å"}, "lowest_mixture_of_other_formulas": [{"formula": "Fr3PdF7", "space_group": "P4/mbm", "share_of_atoms": 0.55, "formation_energy_eV_per_atom": -2.404, "structure_is_by_analogy": true}, {"formula": "FrRb2PdF5", "space_group": "P4/mbm", "share_of_atoms": 0.45, "formation_energy_eV_per_atom": -2.49, "structure_is_by_analogy": true}], "energy_above_that_mixture_meV_per_atom": -4}, "structure": {"cell": {"a": 6.55, "c": 9.706}, "sites": [["Fr", "4d", 0, 0.5, 0.25], ["Rb", "2a", 0, 0, 0], ["Pd", "2b", 0, 0, 0.5], ["F", "4e", 0, 0, 0.2746], ["F", "8h", 0.2877, 0.2877, 0]], "relaxed_in": "r²SCAN", "before_relaxation": {"source": "a guess, made by putting other elements into another crystal's structure, with its cell estimated from like compounds, by learned potentials and a fit to DFT's volumes", "space_group": "I4/mmm", "cell": {"a": 6.587, "c": 9.796}, "sites": [["Fr", "4d", 0, 0.5, 0.25], ["Rb", "2a", 0, 0, 0], ["Pd", "2b", 0, 0, 0.5], ["F", "4e", 0, 0, 0.2717], ["F", "8h", 0.2863, 0.2863, 0]]}}, "notes_on_the_results": {"notes": ["The lowest orders that were compared lie within 1 meV per magnetic atom of each other, so in this method the crystal would order only below about 10 K, if at all, unless other pairs of spins couple more strongly.", "The formation energy is relative to bcc Fr (a calculated form, as the solid has never been made), bcc Rb, fcc Pd (ferromagnetic in r²SCAN, unlike the real metal; the moments lower that metal by about 10 meV per Pd atom) and F₂ molecules.", "Another structure of this formula, one built by analogy with a form of Cs₂RbPdF₆, in space group Fm-3m, lies 4 meV per atom above the crystal, which counts as a tie, and has nearly the same volume.", "The relaxed crystal is itself among the listed phases, one built by analogy with a form of Cs₂RbPdF₆.", "Without a U, the gap in r²SCAN of a compound with moments on an open d shell can be several times too narrow."]}, "run_times": {"relaxation_and_ground_state": ["The learned potential PET-MAD, first guess at the structure, which DFT may not use (10 atoms): 8 s on 4 vCPUs (AMD EPYC).", "r²SCAN single point, 8 runs: from 15 s (10 atoms, 75 k-points, light settings) to 73 s (20 atoms, 32 k-points, spin-polarised, light settings) on 4 vCPUs (Intel Xeon), summing to 5.9 min.", "r²SCAN single point, 2 runs (20 atoms, spin-polarised): 14 s (32 k-points, light settings) and 48 s (108 k-points) on 16 vCPUs.", "r²SCAN relaxation (10 atoms, 75 k-points, spin-polarised, 6 steps): 2.4 min on 4 vCPUs (Intel Xeon).", "r²SCAN single point with band energies, 3 runs (20 atoms, spin-polarised): from 27 s (15 k-points, bands at 12 k-points) to 84 s (108 k-points, bands at 79 k-points) on 16 vCPUs (Intel Xeon), summing to 3.0 min.", "r²SCAN+SOC single point with band energies (20 atoms, 15 k-points, bands at 12 k-points): 3.2 min on 16 vCPUs (Intel Xeon).", "Together these used 2.5 vCPU-hours."]}}